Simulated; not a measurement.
{"formula": "Sc4Pt2Ga5", "space_group": "P2/m", "property": "plasma frequency and Fermi velocity", "method": {"name": "r²SCAN", "program": "The DFT code and BoltzTraP2 26.3.1", "known_error": "In our tests on 28 metals, its plasma frequencies missed the measured ones by 13% in the median and were mostly too high, most of all in the magnets Fe and FeSn, at 1.7 and 2.6 times the measured."}, "notes": ["BoltzTraP2 interpolated the bands from 2101 irreducible k-points. The sums over the Fermi surface are at 300 K, without spin–orbit coupling. The plasma frequency is Drude's, unscreened. All electrons are taken to have one mean free path λ, which isn't calculated. Correlations that make electrons heavier are left out."], "structure": {"cell": {"a": 6.898, "b": 3.227, "c": 9.048, "beta": 94.12}, "sites": [["Sc", "2m", 0.2495, 0, 0.5563], ["Sc", "2m", 0.3288, 0, 0.1209], ["Pt", "2n", 0.4287, 0.5, 0.3535], ["Ga", "1b", 0, 0.5, 0], ["Ga", "2n", 0.0504, 0.5, 0.3025], ["Ga", "2n", 0.3108, 0.5, 0.8435]], "relaxed_in": "r²SCAN", "starting_structure": "a guess, made by putting other elements into a known structure and scaling its cell"}, "values": {"plasma_frequency_eV": 3.92, "rms_fermi_velocity_1e5_m_per_s": 4.68, "resistivity_times_mean_free_path_1e-16_ohm_m2": 16.2, "lowest_plasma_frequency_eV": 2.71, "highest_plasma_frequency_eV": 5.21, "resistivity_times_mean_free_path_along_best_axis_1e-16_ohm_m2": 9.91, "resistivity_times_mean_free_path_along_worst_axis_1e-16_ohm_m2": 27.8}, "ground_state": {"method": "r²SCAN", "program": "dft", "energy_above_hull_meV_per_atom": 133, "magnetic_order": "none"}, "notes_on_the_results": {"notes": ["The plasma frequency is 5.21 eV along b, 3.41 at 10° from c and 2.71 at 10° from the normal to the bc plane, with a root mean square of 3.92. On their own k-mesh, these sums have 0.49 states per eV and atom at the Fermi level.", "The resistivity times λ is 9.91 × 10⁻¹⁶ Ω m² along b, 20.5 at 12° from c and 27.8 at 12° from the normal to the bc plane, with a harmonic mean of 16.2."]}, "run_times": {"this_property": ["r²SCAN single point with band energies, 8 runs (11 atoms, 216 k-points): from 13 s (bands at 105 k-points) to 30 s (bands at 320 k-points) on 16 vCPUs, summing to 2.7 min.", "BoltzTraP2, band interpolation and Boltzmann transport, 4 runs (11 atoms, 8 bands): from 4 s (105 irreducible k-points) to 21 s (2,101 irreducible k-points) on 4 vCPUs (Intel Xeon), summing to 41 s.", "Together these used 46 vCPU-minutes."]}}